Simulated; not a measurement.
{"series": "Grain boundaries in TiB2 (AlB2 type): twins by 180° about the boundary's normal", "what_changes": "the plane", "about": "These values are gathered from the members' own records, and the series may have further members that aren't given here. A pair of members is compared in the methods that have both. The methods disagree on it if two put it in opposite orders, each by more than any stated margin, and it's otherwise too close to tell if one is within that margin. Signs are counted likewise. A percentage is null where the mean size is within the margin. Agreement between methods doesn't show that they're right.", "quantities": [{"quantity": "the boundary's energy, in J/m²"}, {"quantity": "the work of separation, in J/m²"}, {"quantity": "the excess volume, in Å³/Å²", "methods_and_checks": [{"for": ["(10-11)[1-210] symmetric tilt boundary", "(10-12)[1-210] symmetric tilt boundary", "(11-22)[1-100] symmetric tilt boundary", "(10-13)[1-210] symmetric tilt boundary", "Σ7 (21-30)[0001] symmetric tilt boundary", "(11-23)[1-100] symmetric tilt boundary", "(21-32) twin boundary", "(30-31)[1-210] symmetric tilt boundary", "(10-14)[1-210] symmetric tilt boundary", "(21-33) twin boundary", "Σ13 (31-40)[0001] symmetric tilt boundary", "(11-24)[1-100] symmetric tilt boundary", "(31-41) twin boundary"], "about": "DFT at 0 K in the DFT code, on the lowest form that a search with potentials found, but for any that was set aside. r²SCAN relaxed it, and PBEsol and RPBE are single points, scaled to their own bulk volumes. The boundary has the crystal's own composition. The parted faces keep the boundary's repeat, with no larger reconstruction, and may keep part of the boundary. A larger repeat or a further search may find a weaker cut. Our energies of conducting compounds' boundaries have no lab check, as we found no usable measurement."}, {"for": ["(11-21)[1-100] symmetric tilt boundary", "(20-21)[1-210] symmetric tilt boundary", "(21-31) twin boundary", "(20-23)[1-210] symmetric tilt boundary", "(30-32)[1-210] symmetric tilt boundary", "(22-41)[1-100] symmetric tilt boundary"], "about": "DFT at 0 K in the DFT code, on the lowest form that a search with potentials found, but for any that was set aside. r²SCAN relaxed it, and PBEsol and RPBE are single points, scaled to their own bulk volumes. The boundary has the crystal's own composition. The parted faces keep the boundary's repeat, or a small multiple of it, with no larger reconstruction, and may keep part of the boundary. A larger repeat or a further search may find a weaker cut. Our energies of conducting compounds' boundaries have no lab check, as we found no usable measurement."}], "members": [{"member": "(10-11)[1-210] symmetric tilt boundary", "r²SCAN": 0.22}, {"member": "(10-12)[1-210] symmetric tilt boundary", "r²SCAN": 0.17}, {"member": "(11-21)[1-100] symmetric tilt boundary", "r²SCAN": 0.18}, {"member": "(20-21)[1-210] symmetric tilt boundary", "r²SCAN": 0.07}, {"member": "(11-22)[1-100] symmetric tilt boundary", "r²SCAN": 0.24}, {"member": "(10-13)[1-210] symmetric tilt boundary", "r²SCAN": 0.3}, {"member": "Σ7 (21-30)[0001] symmetric tilt boundary", "r²SCAN": 0.09}, {"member": "(21-31) twin boundary", "r²SCAN": 0.26}, {"member": "(11-23)[1-100] symmetric tilt boundary", "r²SCAN": 0.28}, {"member": "(21-32) twin boundary", "r²SCAN": 0.26}, {"member": "(30-31)[1-210] symmetric tilt boundary", "r²SCAN": 0.11}, {"member": "(20-23)[1-210] symmetric tilt boundary", "r²SCAN": 0.29}, {"member": "(10-14)[1-210] symmetric tilt boundary", "r²SCAN": 0.3}, {"member": "(30-32)[1-210] symmetric tilt boundary", "r²SCAN": 0.02}, {"member": "(22-41)[1-100] symmetric tilt boundary", "r²SCAN": 0.17}, {"member": "(21-33) twin boundary", "r²SCAN": 0.5}, {"member": "Σ13 (31-40)[0001] symmetric tilt boundary", "r²SCAN": 0.11}, {"member": "(11-24)[1-100] symmetric tilt boundary", "note": "Few or none of the search's random starts led straight to this form, so a lower one may well exist. ", "r²SCAN": 0.43}, {"member": "(31-41) twin boundary", "r²SCAN": 0.22}]}]}